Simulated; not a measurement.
{"material": "P6₃/mmc MoS₂(0001) on Amm2 BaTiO₃(100)", "family": "junctions of semiconductors and insulators", "design": {"substrate": "BaTiO3 Amm2", "film": "MoS2", "fit": 1}, "method": "One abrupt interface between two stoichiometric slabs in vacuum, at 0 K, with the film strained to the substrate. Indices are on the axes of each space group's standard setting. Each crystal was relaxed beforehand in r²SCAN+rVV10 in VASP. The learned potential PET-MAD ranked its faces and endings, and with D3 chose the arrangement, and but for magnetic metals and some other magnets set the film's thinning and inner displacements and each slab's far face, which DFT holds as they are. r²SCAN+rVV10 in our DFT code (PAW, 480 eV, dipole correction) relaxed up to 6 Å on each side of the interface, and the same atoms of each slab alone, for up to three pairs of endings. The values are those of the pair with the highest work of separation less the cost of its two cuts, which is the potential's less what the bare slabs gain in DFT. Band edges are those of the unstrained bulk crystals in HSE06, plus any spin–orbit shift from r²SCAN in VASP, lined up by the atoms' potentials in each slab's middle, and followed to the interface along any field there.", "check_against_measurements": {"summary": "The valence offsets were compared with published measurements on 103 pairs, whatever face was measured, and the conduction offsets on 40, many of them derived from measured gaps. They were 0.91 and 0.93 eV off (root mean square). Half of the valence offsets were within 0.38 eV, but 19 missed by over 1 eV, and the worst by 3.9 eV. Sorted afterwards, those with a face that is said to be made neutral by a partly filled plane, or with a warning of a field, did no better than predicting no change, and those with a gap of over 6 eV were about 1.2 eV off. The work and the dipole are unchecked. About a fifth of the library was added after this comparison: most of its magnets, ordered alloys and semimetals, every crystal of over 24 atoms, and those with Pr, Nd or a noble gas.", "properties": {"valence offset": {"bar": "missed, with a mean error in a change of 0.92 eV, against a bar of 0.35 and 1.76 for predicting no change", "least_change_taken_as_resolved": "0.95 eV"}, "conduction offset": {"bar": "missed, with a mean error in a change of 0.70 eV, against a bar of 0.35 and 1.42 for predicting no change", "least_change_taken_as_resolved": "0.95 eV"}}}, "warnings": ["Nothing tests how far the two crystals would react in time, or whether this interface could be grown. Other faces, endings or oxygen contents can give very different values."], "substrate": {"formula": "BaTiO3", "space_group": "Amm2", "lattice_lengths_A": [3.972, 5.668, 5.683], "face": "(100)", "cells_in_the_ending": 1, "outer_planes_before_relaxing": "TiO₂, BaO at 2.0 Å", "on_the_relaxed_bare_face": "each element's outermost atom lies at a depth of 0.0 Å for O, 0.1 Å for Ti and 1.9 Å for Ba", "hse06_gap_eV": 3.52, "r2scan_rvv10_gap_without_spin_orbit_coupling_eV": 2.44, "spin_orbit_coupling_included": true, "bare_ionisation_energy_eV": 7.51, "bare_electron_affinity_eV": 4.0}, "film": {"formula": "MoS2", "space_group": "P6_3/mmc", "lattice_lengths_A": [3.175, 3.175, 12.402], "face": "(0001)", "cells_in_the_ending": 1, "outer_planes_before_relaxing": "S, Mo at 1.6 Å", "on_the_relaxed_bare_face": "each element's outermost atom lies at a depth of 0.0 Å for S and 1.5 Å for Mo", "note": "The lattice lengths are the unstrained crystal's, and the bare levels the strained film's.", "hse06_gap_eV": 1.45, "r2scan_rvv10_gap_without_spin_orbit_coupling_eV": 1.01, "spin_orbit_coupling_included": true, "bare_ionisation_energy_eV": 5.79, "bare_electron_affinity_eV": 4.34}, "fit": "9 cells of MoS₂(0001) on 5 of BaTiO₃(100), with [1-100] along [010], in 80.5 Å² and 233 atoms; the film is strained by +3.1% and −0.5% in the plane and −0.1% along its normal", "values": {"valence_offset_eV": 1.45, "conduction_offset_eV": -0.62, "work_of_separation_J_per_m2": 0.53, "shortest_distance_across_A": 2.81, "interface_dipole_eV": -0.27, "alignment": "straddling (type I), with the lower conduction edge in MoS₂ and the higher valence edge in MoS₂"}, "standard_errors": {}, "definitions": {"valence_offset_eV": "The film's valence edge less the substrate's.", "conduction_offset_eV": "The film's conduction edge less the substrate's.", "work_of_separation_J_per_m2": "The energy to part the interface into two relaxed slabs, with the film still strained.", "shortest_distance_across_A": "The shortest distance between an atom of the substrate and one of the film.", "interface_dipole_eV": "How far joining raises the film's levels against the substrate's, from where a common vacuum level puts them."}, "search": ["the learned potential PET-MAD, with D3's dispersion, relaxed 32 placings of 2 pairs of endings, and has a work of separation of 0.66 J/m² for this one", "BaTiO₃ ends, before relaxing and in one cell of its face, in TiO₂, BaO at 2.0 Å", "MoS₂ ends, before relaxing and in one cell of its face, in S, Mo at 1.6 Å"], "other_endings": ["in the same DFT with BaTiO₃ ending in BaO, TiO₂ at 2.0 Å, which ranks 0.08 J/m² behind: valence offset −0.85 eV, conduction offset −2.92 eV, dipole +1.04 eV and work of separation 0.45 J/m², with a bare ionisation energy of 3.91 eV for BaTiO₃ and S–O nearest across (its joined cell's furthest atom, of Ba, moved 0.07 Å; less sure, for a field in a slab)"], "bonding": "shortest distance across 2.81 Å (S–Ti, the film's atom first); contacts within 1.17 times their covalent radii and 0.7 Å of both atoms' shortest: S–Ti 5.0 per nm² at 2.81–3.08 Å", "structure": {"cell_A": [[-4.003, 4.013, 0.0], [-12.061, -8.027, 0.0], [0.0, 0.0, 56.0]], "symbols": "Ba O Ti O O Ba O Ti O O Ba O Ti O O Ba O Ti O O Ba O Ti O O Ba O Ti O O Ba O Ti O O Ba O Ti O O Ba O Ti O O Ba O Ti O O Ba O Ti O O Ba O Ti O O Ba O Ti O O Ba O Ti O O Ba O Ti O O Ba O Ti O O Ba O Ti O O Ba O Ti O O Ba O Ti O O Ba O Ti O O Ba O Ti O O Ba O Ti O O Ba O Ti O O Ba O Ti O O Ba O Ti O O S Mo S S Mo S S Mo S S Mo S S Mo S S Mo S S Mo S S Mo S S Mo S S Mo S S Mo S S Mo S S Mo S S Mo S S Mo S S Mo S S Mo S S Mo S S Mo S S Mo S S Mo S S Mo S S Mo S S Mo S S Mo S S Mo S S Mo S S Mo S S Mo S S Mo S S Mo S S Mo S S Mo S S Mo S S Mo S S Mo S", "substrate_atoms": 125, "positions_from_the_learned_potential_A": [[-12.05, -4.02, 6.99], [-9.98, -1.95, 6.94], [-10.07, -2.04, 8.84], [-10.0, -3.95, 8.85], [-11.98, -1.97, 8.85], [-12.04, -4.01, 10.89], [-9.98, -1.95, 10.88], [-10.08, -2.05, 12.85], [-10.0, -3.93, 12.85], [-11.96, -1.96, 12.85], [-12.05, -4.01, 14.84], [-9.98, -1.95, 14.84], [-10.08, -2.05, 16.82], [-10.0, -3.93, 16.82], [-11.96, -1.96, 16.82], [-12.05, -4.01, 18.81], [-9.98, -1.95, 18.81], [-10.1, -2.07, 20.79], [-9.99, -3.91, 20.79], [-11.95, -1.95, 20.79], [-12.05, -4.02, 22.85], [-9.97, -1.94, 22.77], [-10.11, -2.08, 24.67], [-9.96, -3.88, 24.73], [-11.91, -1.93, 24.73], [-8.03, -4.02, 6.99], [-5.97, -1.95, 6.94], [-6.05, -2.04, 8.84], [-5.99, -3.95, 8.85], [-7.97, -1.97, 8.85], [-8.03, -4.01, 10.89], [-5.97, -1.95, 10.88], [-6.07, -2.05, 12.85], [-5.98, -3.93, 12.85], [-7.95, -1.96, 12.85], [-8.03, -4.01, 14.84], [-5.97, -1.95, 14.84], [-6.07, -2.05, 16.82], [-5.98, -3.93, 16.82], [-7.95, -1.96, 16.82], [-8.03, -4.01, 18.81], [-5.97, -1.95, 18.81], [-6.09, -2.06, 20.78], [-5.98, -3.91, 20.79], [-7.93, -1.95, 20.78], [-8.03, -4.01, 22.85], [-5.97, -1.94, 22.77], [-6.09, -2.06, 24.66], [-5.95, -3.87, 24.76], [-7.9, -1.91, 24.76], [-8.02, -0.0, 6.99], [-5.96, 2.06, 6.94], [-6.04, 1.97, 8.84], [-5.98, 0.07, 8.85], [-3.95, -1.97, 8.85], [-8.02, 0.0, 10.89], [-5.96, 2.06, 10.88], [-6.06, 1.97, 12.85], [-5.97, 0.08, 12.85], [-3.94, -1.96, 12.85], [-8.02, 0.01, 14.84], [-5.96, 2.06, 14.84], [-6.06, 1.97, 16.82], [-5.97, 0.08, 16.82], [-3.94, -1.96, 16.82], [-8.02, 0.01, 18.81], [-5.96, 2.06, 18.81], [-6.08, 1.95, 20.79], [-5.96, 0.1, 20.79], [-3.92, -1.95, 20.79], [-8.03, 0.01, 22.85], [-5.95, 2.08, 22.76], [-6.08, 1.95, 24.68], [-5.94, 0.14, 24.73], [-3.88, -1.93, 24.73], [-4.01, -0.0, 6.99], [-14.01, -5.96, 6.94], [-2.03, 1.97, 8.84], [-1.97, 0.07, 8.85], [-3.94, 2.05, 8.85], [-4.01, 0.0, 10.89], [-14.01, -5.96, 10.88], [-2.04, 1.97, 12.85], [-1.96, 0.08, 12.85], [-3.93, 2.06, 12.85], [-4.01, 0.01, 14.84], [-14.01, -5.97, 14.84], [-2.04, 1.97, 16.82], [-1.96, 0.08, 16.82], [-3.93, 2.06, 16.82], [-4.01, 0.01, 18.81], [-14.01, -5.97, 18.81], [-2.06, 1.95, 20.78], [-1.95, 0.1, 20.78], [-3.9, 2.06, 20.79], [-4.01, 0.0, 22.85], [-13.99, -5.96, 22.77], [-2.07, 1.93, 24.66], [-1.92, 0.12, 24.74], [-3.87, 2.09, 24.73], [-16.06, -4.02, 6.99], [-9.99, -5.96, 6.94], [-10.08, -6.05, 8.84], [-14.02, -3.95, 8.85], [-11.99, -5.98, 8.85], [-16.06, -4.01, 10.89], [-9.99, -5.96, 10.88], [-10.09, -6.06, 12.85], [-14.01, -3.93, 12.85], [-11.97, -5.97, 12.85], [-12.06, -8.02, 14.84], [-9.99, -5.97, 14.84], [-10.09, -6.06, 16.82], [-14.01, -3.93, 16.82], [-11.97, -5.97, 16.82], [-12.06, -8.02, 18.81], [-9.99, -5.97, 18.81], [-10.11, -6.08, 20.79], [-14.0, -3.92, 20.79], [-11.96, -5.96, 20.78], [-16.06, -4.01, 22.85], [-9.99, -5.96, 22.76], [-10.11, -6.08, 24.68], [-13.98, -3.87, 24.75], [-11.91, -5.94, 24.76], [-8.78, -2.03, 49.06], [-8.34, -0.24, 47.51], [-8.78, -2.03, 45.96], [-8.34, -0.25, 42.91], [-8.78, -2.04, 41.37], [-8.34, -0.25, 39.82], [-8.78, -2.04, 36.72], [-8.34, -0.25, 35.17], [-8.78, -2.04, 33.63], [-8.32, -0.25, 30.64], [-8.76, -2.04, 29.09], [-8.33, -0.26, 27.54], [-7.9, -5.15, 49.06], [-7.46, -3.36, 47.51], [-7.9, -5.15, 45.96], [-7.45, -3.37, 42.91], [-7.9, -5.16, 41.37], [-7.46, -3.37, 39.82], [-7.9, -5.16, 36.72], [-7.45, -3.37, 35.17], [-7.89, -5.16, 33.63], [-7.44, -3.39, 30.63], [-7.89, -5.16, 29.07], [-7.45, -3.38, 27.55], [-14.14, -3.37, 49.06], [-9.69, -5.59, 47.51], [-14.14, -3.37, 45.96], [-9.69, -5.6, 42.91], [-14.14, -3.38, 41.37], [-9.69, -5.6, 39.82], [-14.14, -3.38, 36.72], [-9.69, -5.6, 35.17], [-14.13, -3.38, 33.63], [-9.68, -5.6, 30.61], [-14.13, -3.4, 29.08], [-9.69, -5.63, 27.53], [-11.02, -4.26, 49.06], [-10.58, -2.47, 47.51], [-11.02, -4.26, 45.96], [-10.57, -2.48, 42.91], [-11.02, -4.27, 41.37], [-10.57, -2.48, 39.82], [-11.02, -4.27, 36.72], [-10.57, -2.48, 35.17], [-11.01, -4.27, 33.63], [-10.57, -2.49, 30.61], [-11.01, -4.28, 29.06], [-10.54, -2.46, 27.55], [-4.31, 2.43, 49.06], [-11.93, -7.82, 47.51], [-4.31, 2.43, 45.96], [-11.92, -7.83, 42.91], [-4.31, 2.42, 41.37], [-11.93, -7.83, 39.82], [-4.31, 2.42, 36.72], [-11.92, -7.83, 35.17], [-4.31, 2.42, 33.63], [-11.91, -7.84, 30.64], [-4.29, 2.42, 29.08], [-11.92, -7.84, 27.54], [-13.25, -6.49, 49.06], [-12.81, -4.7, 47.51], [-13.25, -6.49, 45.96], [-12.81, -4.71, 42.91], [-13.25, -6.5, 41.37], [-12.81, -4.71, 39.82], [-13.25, -6.5, 36.72], [-12.81, -4.71, 35.17], [-13.25, -6.5, 33.63], [-12.79, -4.71, 30.63], [-13.23, -6.51, 29.09], [-12.8, -4.72, 27.55], [-6.55, 0.2, 49.06], [-6.1, 1.99, 47.51], [-6.55, 0.2, 45.96], [-6.1, 1.98, 42.91], [-6.54, 0.19, 41.37], [-6.1, 1.98, 39.82], [-6.55, 0.19, 36.72], [-6.1, 1.98, 35.17], [-6.54, 0.19, 33.63], [-6.1, 1.98, 30.6], [-6.54, 0.18, 29.07], [-6.08, 1.98, 27.53], [-3.43, -0.69, 49.06], [-2.99, 1.1, 47.51], [-3.43, -0.69, 45.96], [-2.98, 1.09, 42.91], [-3.43, -0.7, 41.37], [-2.98, 1.09, 39.82], [-3.43, -0.7, 36.72], [-2.98, 1.09, 35.17], [-3.42, -0.7, 33.63], [-2.98, 1.07, 30.62], [-3.42, -0.71, 29.05], [-2.96, 1.1, 27.55], [-5.66, -2.92, 49.06], [-5.22, -1.13, 47.51], [-5.66, -2.92, 45.96], [-5.22, -1.14, 42.91], [-5.66, -2.93, 41.37], [-5.22, -1.14, 39.82], [-5.66, -2.93, 36.72], [-5.22, -1.14, 35.17], [-5.66, -2.93, 33.63], [-5.2, -1.14, 30.61], [-5.65, -2.95, 29.09], [-5.23, -1.17, 27.54]], "relaxed_positions_A": [[-12.05, -4.02, 6.99], [-9.98, -1.95, 6.94], [-10.07, -2.04, 8.84], [-10.0, -3.95, 8.85], [-11.98, -1.97, 8.85], [-12.04, -4.01, 10.89], [-9.98, -1.95, 10.88], [-10.08, -2.05, 12.85], [-10.0, -3.93, 12.85], [-11.96, -1.96, 12.85], [-12.05, -4.01, 14.84], [-9.98, -1.95, 14.84], [-10.08, -2.05, 16.82], [-10.0, -3.93, 16.82], [-11.96, -1.96, 16.82], [-12.05, -4.01, 18.81], [-9.98, -1.95, 18.81], [-10.1, -2.06, 20.78], [-9.99, -3.92, 20.79], [-11.95, -1.95, 20.79], [-12.05, -4.01, 22.85], [-9.97, -1.94, 22.78], [-10.11, -2.07, 24.67], [-9.96, -3.88, 24.74], [-11.92, -1.92, 24.74], [-8.03, -4.02, 6.99], [-5.97, -1.95, 6.94], [-6.05, -2.04, 8.84], [-5.99, -3.95, 8.85], [-7.97, -1.97, 8.85], [-8.03, -4.01, 10.89], [-5.97, -1.95, 10.88], [-6.07, -2.05, 12.85], [-5.98, -3.93, 12.85], [-7.95, -1.96, 12.85], [-8.03, -4.01, 14.84], [-5.97, -1.95, 14.84], [-6.07, -2.05, 16.82], [-5.98, -3.93, 16.82], [-7.95, -1.96, 16.82], [-8.03, -4.01, 18.81], [-5.97, -1.95, 18.81], [-6.08, -2.06, 20.77], [-5.98, -3.91, 20.79], [-7.93, -1.95, 20.79], [-8.03, -4.0, 22.85], [-5.97, -1.94, 22.79], [-6.08, -2.06, 24.66], [-5.95, -3.87, 24.77], [-7.89, -1.91, 24.77], [-8.02, -0.0, 6.99], [-5.96, 2.06, 6.94], [-6.04, 1.97, 8.84], [-5.98, 0.07, 8.85], [-3.95, -1.97, 8.85], [-8.02, 0.0, 10.89], [-5.96, 2.06, 10.88], [-6.06, 1.97, 12.85], [-5.97, 0.08, 12.85], [-3.94, -1.96, 12.85], [-8.02, 0.01, 14.84], [-5.96, 2.06, 14.84], [-6.06, 1.97, 16.82], [-5.97, 0.08, 16.82], [-3.94, -1.96, 16.82], [-8.02, 0.01, 18.81], [-5.96, 2.06, 18.81], [-6.08, 1.95, 20.79], [-5.96, 0.09, 20.79], [-3.93, -1.95, 20.79], [-8.02, 0.01, 22.86], [-5.95, 2.07, 22.77], [-6.08, 1.95, 24.67], [-5.94, 0.14, 24.74], [-3.88, -1.92, 24.75], [-4.01, -0.0, 6.99], [-14.01, -5.96, 6.94], [-2.03, 1.97, 8.84], [-1.97, 0.07, 8.85], [-3.94, 2.05, 8.85], [-4.01, 0.0, 10.89], [-14.01, -5.96, 10.88], [-2.04, 1.97, 12.85], [-1.96, 0.08, 12.85], [-3.93, 2.06, 12.85], [-4.01, 0.01, 14.84], [-14.01, -5.97, 14.84], [-2.04, 1.97, 16.82], [-1.96, 0.08, 16.82], [-3.93, 2.06, 16.82], [-4.01, 0.01, 18.81], [-14.01, -5.97, 18.81], [-2.06, 1.95, 20.77], [-1.95, 0.1, 20.79], [-3.91, 2.06, 20.79], [-4.01, 0.01, 22.85], [-14.0, -5.95, 22.79], [-2.07, 1.94, 24.65], [-1.92, 0.13, 24.75], [-3.88, 2.1, 24.74], [-16.06, -4.02, 6.99], [-9.99, -5.96, 6.94], [-10.08, -6.05, 8.84], [-14.02, -3.95, 8.85], [-11.99, -5.98, 8.85], [-16.06, -4.01, 10.89], [-9.99, -5.96, 10.88], [-10.09, -6.06, 12.85], [-14.01, -3.93, 12.85], [-11.97, -5.97, 12.85], [-12.06, -8.02, 14.84], [-9.99, -5.97, 14.84], [-10.09, -6.06, 16.82], [-14.01, -3.93, 16.82], [-11.97, -5.97, 16.82], [-12.06, -8.02, 18.81], [-9.99, -5.97, 18.81], [-10.11, -6.08, 20.78], [-14.0, -3.92, 20.79], [-11.96, -5.96, 20.79], [-16.06, -4.0, 22.85], [-9.99, -5.96, 22.78], [-10.11, -6.08, 24.68], [-13.98, -3.87, 24.77], [-11.92, -5.94, 24.77], [-8.75, -2.07, 49.12], [-8.3, -0.28, 47.57], [-8.74, -2.07, 46.03], [-8.3, -0.28, 42.97], [-8.74, -2.08, 41.43], [-8.3, -0.28, 39.88], [-8.74, -2.08, 36.78], [-8.3, -0.29, 35.23], [-8.74, -2.08, 33.69], [-8.3, -0.27, 30.59], [-8.74, -2.06, 29.05], [-8.31, -0.27, 27.49], [-7.86, -5.19, 49.12], [-7.42, -3.4, 47.57], [-7.86, -5.19, 46.03], [-7.42, -3.41, 42.97], [-7.86, -5.2, 41.43], [-7.42, -3.41, 39.88], [-7.86, -5.2, 36.78], [-7.41, -3.41, 35.23], [-7.86, -5.2, 33.69], [-7.42, -3.41, 30.59], [-7.87, -5.18, 29.03], [-7.43, -3.4, 27.5], [-14.1, -3.41, 49.12], [-9.65, -5.63, 47.57], [-14.1, -3.41, 46.03], [-9.65, -5.64, 42.97], [-14.1, -3.41, 41.43], [-9.65, -5.64, 39.88], [-14.1, -3.41, 36.78], [-9.65, -5.64, 35.23], [-14.09, -3.41, 33.69], [-9.67, -5.62, 30.56], [-14.11, -3.42, 29.04], [-9.67, -5.65, 27.48], [-10.98, -4.3, 49.12], [-10.54, -2.51, 47.57], [-10.98, -4.3, 46.03], [-10.53, -2.51, 42.97], [-10.98, -4.3, 41.43], [-10.54, -2.51, 39.88], [-10.98, -4.3, 36.78], [-10.53, -2.52, 35.23], [-10.98, -4.31, 33.69], [-10.55, -2.51, 30.57], [-10.99, -4.29, 29.02], [-10.52, -2.48, 27.5], [-4.27, 2.39, 49.12], [-11.89, -7.86, 47.57], [-4.27, 2.39, 46.03], [-11.89, -7.87, 42.97], [-4.27, 2.38, 41.43], [-11.89, -7.87, 39.88], [-4.27, 2.38, 36.78], [-11.89, -7.87, 35.23], [-4.27, 2.38, 33.69], [-11.89, -7.86, 30.59], [-4.27, 2.4, 29.04], [-11.9, -7.86, 27.49], [-13.22, -6.53, 49.12], [-12.77, -4.74, 47.57], [-13.22, -6.53, 46.03], [-12.77, -4.74, 42.97], [-13.21, -6.53, 41.43], [-12.77, -4.74, 39.88], [-13.21, -6.53, 36.78], [-12.77, -4.74, 35.23], [-13.21, -6.54, 33.69], [-12.77, -4.73, 30.58], [-13.21, -6.53, 29.05], [-12.79, -4.74, 27.5], [-6.51, 0.16, 49.12], [-6.07, 1.95, 47.57], [-6.51, 0.16, 46.03], [-6.06, 1.94, 42.97], [-6.51, 0.15, 41.43], [-6.06, 1.95, 39.88], [-6.51, 0.15, 36.78], [-6.06, 1.94, 35.23], [-6.5, 0.15, 33.69], [-6.08, 1.96, 30.56], [-6.52, 0.16, 29.03], [-6.06, 1.96, 27.48], [-3.39, -0.73, 49.12], [-2.95, 1.06, 47.57], [-3.39, -0.73, 46.03], [-2.94, 1.05, 42.97], [-3.39, -0.74, 41.43], [-2.95, 1.05, 39.88], [-3.39, -0.74, 36.78], [-2.94, 1.05, 35.23], [-3.39, -0.74, 33.69], [-2.95, 1.05, 30.58], [-3.4, -0.73, 29.01], [-2.94, 1.08, 27.5], [-5.63, -2.96, 49.12], [-5.18, -1.17, 47.57], [-5.62, -2.96, 46.03], [-5.18, -1.18, 42.97], [-5.62, -2.97, 41.43], [-5.18, -1.18, 39.88], [-5.62, -2.97, 36.78], [-5.18, -1.18, 35.23], [-5.62, -2.97, 33.69], [-5.19, -1.17, 30.57], [-5.63, -2.97, 29.04], [-5.21, -1.19, 27.49]], "largest_force_eV_per_A": 0.031}, "run_times": ["structure search with the learned potential PET-MAD and D3 (233 atoms): 520 s on 16 vCPUs (AMD EPYC).", "r²SCAN+rVV10 potentials and edges of a bulk crystal in our DFT code, 2 runs (5 to 6 atoms): 5 to 17 s each on 16 vCPUs (Intel Xeon).", "HSE06 band edges of a bulk crystal in our DFT code, 2 runs (5 to 6 atoms): 6 to 19 s each on 16 vCPUs (AMD EPYC, Intel Xeon).", "r²SCAN+rVV10 relaxation of a slab in our DFT code, 5 runs (108 to 233 atoms): 133 to 2,267 s each on 16 vCPUs (AMD EPYC).", "r²SCAN+rVV10 single point of a slab in our DFT code, 5 runs (108 to 233 atoms): 64 to 551 s each on 16 vCPUs (AMD EPYC, Intel Xeon)."]}